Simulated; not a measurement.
{"formula": "Sr3SiO", "space_group": "Imma", "property": "Seebeck coefficient against doping and temperature", "of": {"carriers": "electrons"}, "method": {"name": "Boltzmann equation at a constant relaxation time, on HSE06's bands with spin–orbit coupling, as our own script fitted them to its levels and r²SCAN's", "program": "The DFT code and BoltzTraP2 26.3.1", "known_error": "In our tests on 16 doped crystals with gaps under 1 eV in r²SCAN, it missed 66 measured coefficients by 20 μV/K in the median, and nine in ten by under 70."}, "notes": ["BoltzTraP2 interpolated the bands from 164 k-points that symmetry leaves distinct, and misses further points near the edges by about 3 meV.", "Each mass is that of one parabolic band with as many electrons and the same conductivity or Seebeck coefficient. Those are of the electrons alone, and count the undoped crystal's own among them.", "The values without an axis are for grains of all orientations side by side.", "While one sign of carrier conducts, the coefficient depends on how the relaxation time changes with energy, and not on its length. The second set of values has scattering in proportion to the density of states, which in doped crystals missed measurements by more, nearly always falling short, and sometimes had the wrong sign.", "The highest power factor is sought among the dopings of 10¹⁷ to 10²¹ per cm³ that give the coefficient the carriers' own sign, and leave the Fermi level within 0.5 eV of the gap.", "Doping only moves the Fermi level in the static crystal's bands, which is crude at 10²¹ per cm³. Phonon drag and polarons are left out, and whether the crystal can be so doped or so heated isn't calculated.", "The remaining notes are on the crystal's structure and ground state.", "A measured crystal that otherwise matches it is reported with a distortion to a lower symmetry, which the calculated one lacks."], "caution": "Some of these results are doubtful; see the notes after them.", "values": {"net_doping_per_cm3": [1e+18, 1e+19, 1e+20, 1e+21], "seebeck_coefficient_microvolt_per_K": {"300 K": [-366, -184, -62, null], "600 K": [-463, -276, -115, null], "900 K": [-192, -326, -160, null]}, "seebeck_coefficient_with_scattering_by_density_of_states_microvolt_per_K": {"300 K": [-288, -120, -26, null], "600 K": [-389, -205, -58, null], "900 K": [-203, -254, -92, null]}, "seebeck_coefficient_by_axis_microvolt_per_K": {"a": {"300 K": [-376, -189, -61, null], "600 K": [-468, -279, -115, null], "900 K": [-221, -328, -160, null]}, "b": {"300 K": [-349, -172, -61, null], "600 K": [-454, -269, -115, null], "900 K": [-156, -320, -160, null]}, "c": {"300 K": [-376, -189, -62, null], "600 K": [-468, -280, -116, null], "900 K": [-197, -328, -160, null]}}, "conductivity_over_relaxation_time_1e18_per_ohm_m_s": {"300 K": [0.13, 1.2, 9.2, null], "600 K": [0.11, 1.0, 8.6, null], "900 K": [0.2, 0.91, 7.8, null]}, "conductivity_over_relaxation_time_by_axis_1e18_per_ohm_m_s": {"a": {"300 K": [0.13, 1.3, 9.8, null], "600 K": [0.11, 1.1, 9.0, null], "900 K": [0.2, 0.95, 8.2, null]}, "b": {"300 K": [0.14, 1.2, 8.3, null], "600 K": [0.1, 0.98, 7.8, null], "900 K": [0.19, 0.84, 7.1, null]}, "c": {"300 K": [0.12, 1.2, 9.6, null], "600 K": [0.11, 1.1, 8.9, null], "900 K": [0.2, 0.93, 8.0, null]}}, "undoped_seebeck_coefficient_microvolt_per_K": {"300 K": -28, "600 K": 7, "900 K": 15}, "undoped_seebeck_coefficient_with_scattering_by_density_of_states_microvolt_per_K": {"300 K": 183, "600 K": -16, "900 K": -52}, "undoped_seebeck_coefficient_by_axis_microvolt_per_K": {"a": {"300 K": -20, "600 K": -39, "900 K": -23}, "b": {"300 K": -212, "600 K": 43, "900 K": 58}, "c": {"300 K": 119, "600 K": 17, "900 K": 8}}, "undoped_conductivity_over_relaxation_time_1e18_per_ohm_m_s": {"300 K": 1.4e-05, "600 K": 0.014, "900 K": 0.18}, "undoped_conductivity_over_relaxation_time_by_axis_1e18_per_ohm_m_s": {"a": {"300 K": 1.4e-05, "600 K": 0.013, "900 K": 0.17}, "b": {"300 K": 1.3e-05, "600 K": 0.013, "900 K": 0.18}, "c": {"300 K": 1.5e-05, "600 K": 0.014, "900 K": 0.18}}, "undoped_carriers_of_each_sign_per_cm3": {"300 K": 54000000000000.0, "600 K": 6.4e+16, "900 K": 9.9e+17}, "fermi_level_above_the_conduction_band_bottom_eV": {"300 K": [-0.04, 0.03, 0.17, null], "600 K": [-0.15, -0.02, 0.15, null], "900 K": [-0.25, -0.1, 0.12, null]}, "conductivity_mass_in_electron_masses": {"300 K": [0.22, 0.23, 0.3, null], "600 K": [0.26, 0.27, 0.33, null], "900 K": [0.31, 0.32, 0.36, null]}, "seebeck_mass_in_electron_masses": {"300 K": [0.37, 0.39, 0.45, null], "600 K": [0.41, 0.42, 0.46, null], "900 K": [0.45, 0.45, 0.48, null]}, "highest_power_factor_over_relaxation_time_1e10_W_per_m_K2_s": {"300 K": 4.4, "600 K": 12, "900 K": 20}, "doping_at_that_power_factor_per_cm3": {"300 K": 2e+19, "600 K": 6e+19, "900 K": 1e+20}, "seebeck_coefficient_at_that_power_factor_microvolt_per_K": {"300 K": -133, "600 K": -142, "900 K": -146}, "gap_of_these_bands_eV": 0.58}, "structure": {"cell": {"a": 7.077, "b": 10.032, "c": 7.121}, "sites": [["Sr", "4e", 0, 0.25, 0.0594], ["Sr", "8g", 0.25, 0.5308, 0.25], ["Si", "4e", 0, 0.25, 0.504], ["O", "4a", 0, 0, 0]], "relaxed_in": "r²SCAN+rVV10", "starting_structure": "a guess, made by putting other elements into another crystal's structure, and relaxing or resizing it with learned potentials"}, "ground_state": {"method": "r²SCAN+rVV10", "program": "dft", "energy_above_hull_meV_per_atom": 0, "magnetic_order": "none"}, "notes_on_the_results": {"notes": ["The bands are r²SCAN's, corrected by a fit to HSE06's own levels at 54 k-points. Near the edges the fit misses a point that is left out of it by about 2 meV, on average.", "The bands have a gap of 0.58 eV, against a gap of 0.37 eV in r²SCAN with spin–orbit coupling. HSE06 was made self-consistent on a thin k-mesh, which can widen a narrow gap by about 0.05 eV.", "Within 0.3 eV of their bottom, the conduction bands have minima at Γ (one valley) and at Γ (one valley, 0.02 eV higher).", "The undoped crystal's own electrons and holes change the coefficient by 10 μV/K or more up to 10¹⁹ per cm³ at 900 K, and the second set's often at heavier doping and lower temperature too. Those values hang on the gap, and on giving electrons and holes the same relaxation time.", "The undoped values hang on the gap, and the coefficient above all on the assumption that electrons and holes have the same relaxation time. At 300, 600 and 900 K the two sets disagree even in its sign, so the bands alone don't settle it. At 300 and 600 K they hold only for a perfect crystal, since a real one's defects can outnumber so few carriers. At 300 K the coefficient can be tens of μV/K off, since the sums count no state over 18 kT from the Fermi level.", "A null Seebeck coefficient at one doping is where the Fermi level would lie over 0.5 eV beyond the gap, which wasn't calculated.", "The remaining notes are on the crystal's structure and ground state.", "In r²SCAN+rVV10, a gap as narrow as this crystal's is often half the real one, or less."]}, "run_times": {"this_property": ["r²SCAN single point, 2 runs (10 atoms): 7 s (48 k-points) and 9 s (144 k-points) on 4 vCPUs (AMD EPYC).", "r²SCAN single point with band energies (10 atoms, 108 k-points, bands at 98 k-points): 9 s on 16 vCPUs (AMD EPYC).", "r²SCAN single point with band energies, 2 runs (10 atoms, 108 k-points, bands at 5 k-points): 9 to 10 s each on 4 vCPUs (AMD EPYC).", "r²SCAN+SOC single point with band energies, 7 runs (10 atoms, 4×4×4 k-mesh): from 9 s (bands at 6 k-points) to 21 s (bands at 55 k-points) on 16 vCPUs (AMD EPYC), summing to 99 s.", "Gaussian-process model of a hybrid's correction to the bands, 3 runs: 1 to 2 s each on 4 vCPUs (AMD EPYC), summing to 5 s.", "HSE06+SOC single point with band energies, 2 runs (10 atoms, 16 k-points, light settings): 75 s (bands at 20 k-points) and 1.7 min (bands at 28 k-points) on 16 vCPUs (AMD EPYC).", "BoltzTraP2, band interpolation and Boltzmann transport (10 atoms, 14 bands, 164 irreducible k-points): 12 s on 4 vCPUs (AMD EPYC).", "BoltzTraP2, band interpolation and search for valleys (10 atoms, 14 bands, 164 irreducible k-points): 7 s on 4 vCPUs (AMD EPYC).", "Together these used 80 vCPU-minutes."]}}